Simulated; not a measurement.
{"material": "I4₁/amd GdVO₄(100) on Pnma Cd₂GeAs₄(100)", "family": "junctions of semiconductors and insulators", "design": {"substrate": "Cd2GeAs4", "film": "GdVO4", "fit": 1}, "method": "One abrupt interface between two stoichiometric slabs in vacuum, at 0 K, with the film strained to the substrate. Indices are on the axes of each space group's standard setting. Each crystal was relaxed beforehand in r²SCAN+rVV10 in VASP. The learned potential PET-MAD ranked its faces and endings, and with D3 chose the arrangement, and but for magnetic metals and some other magnets set the film's thinning and inner displacements and each slab's far face, which DFT holds as they are. r²SCAN+rVV10 in our DFT code (PAW, 480 eV, dipole correction) relaxed up to 6 Å on each side of the interface, and the same atoms of each slab alone, for up to three pairs of endings. The values are those of the pair with the highest work of separation less the cost of its two cuts, which is the potential's less what the bare slabs gain in DFT. Band edges are those of the unstrained bulk crystals in HSE06, plus any spin–orbit shift, lined up by the atoms' potentials in each slab's middle, and followed to the interface along any field there. The spin–orbit shifts of Cd₂GeAs₄ and GdVO₄ are from r²SCAN in VASP.", "check_against_measurements": {"summary": "The valence offsets were compared with published measurements on 103 pairs, whatever face was measured, and the conduction offsets on 40, many of them derived from measured gaps. They were 0.91 and 0.93 eV off (root mean square). Half of the valence offsets were within 0.38 eV, but 19 missed by over 1 eV, and the worst by 3.9 eV. Sorted afterwards, those with a face that is said to be made neutral by a partly filled plane, or with a warning of a field, did no better than predicting no change, and those with a gap of over 6 eV were about 1.2 eV off. The work and the dipole are unchecked. About a fifth of the library was added after this comparison: most of its magnets, ordered alloys and semimetals, every crystal of over 24 atoms, and those with Pr, Nd or a noble gas.", "properties": {"valence offset": {"bar": "missed, with a mean error in a change of 0.92 eV, against a bar of 0.35 and 1.76 for predicting no change", "least_change_taken_as_resolved": "0.95 eV"}, "conduction offset": {"bar": "missed, with a mean error in a change of 0.70 eV, against a bar of 0.35 and 1.42 for predicting no change", "least_change_taken_as_resolved": "0.95 eV"}}}, "known_limit": "Where our DFT code holds a lanthanide's 4f shell in the core, it uses pslibrary's PAW files with an added f projector. That projector was set by agreement with VASP, so a repeat in VASP isn't wholly independent. Our DFT code often warns that a k-mesh, which is shifted off Γ, lacks the crystal's symmetry. For 107 bulk crystals with that warning, the HSE06 gaps were within 0.1 eV of VASP's. Its effect on the slabs is untested.", "warnings": ["The 4f electrons of Gd are held in the core, as for a trivalent atom, by pslibrary's PAW files with an added f projector that was set by agreement with VASP.", "Only those faces of Cd₂GeAs₄ that have small cells were tried, so it may have one of lower energy.", "Nothing tests how far the two crystals would react in time, or whether this interface could be grown. Other faces, endings or oxygen contents can give very different values."], "caution": "Some of these results are doubtful; see the notes after them.", "substrate": {"formula": "Cd2GeAs4", "space_group": "Pnma", "lattice_lengths_A": [7.23, 7.416, 12.73], "face": "(100)", "cells_in_the_ending": 1, "outer_planes_before_relaxing": "Cd₂GeAs₂, As₂ at 0.5 Å, GeAs₂ at 1.2 Å, Cd₂As₂ at 1.5 Å", "on_the_relaxed_bare_face": "each element's outermost atom lies at a depth of 0.0 Å for As, 0.3 Å for Ge and 1.0 Å for Cd", "hse06_gap_eV": 0.73, "r2scan_rvv10_gap_without_spin_orbit_coupling_eV": 0.57, "spin_orbit_coupling_included": true, "bare_ionisation_energy_eV": 5.1, "bare_electron_affinity_eV": 4.37}, "film": {"formula": "GdVO4", "space_group": "I4_1/amd", "lattice_lengths_A": [7.159, 7.159, 6.317], "face": "(100)", "cells_in_the_ending": 1, "outer_planes_before_relaxing": "O₂, Gd₂V₂O₄ at 1.3 Å, O₂ at 2.6 Å", "on_the_relaxed_bare_face": "each element's outermost atom lies at a depth of 0.0 Å for O, 1.2 Å for V and 1.3 Å for Gd", "note": "The lattice lengths are the unstrained crystal's, and the bare levels the strained film's.", "hse06_gap_eV": 4.46, "r2scan_rvv10_gap_without_spin_orbit_coupling_eV": 3.31, "spin_orbit_coupling_included": true, "bare_ionisation_energy_eV": 8.55, "bare_electron_affinity_eV": 4.09}, "fit": "2 cells of GdVO₄(100) on 1 of Cd₂GeAs₄(100), with [010] along [010], in 94.4 Å² and 242 atoms; the film is strained by +3.6% and +0.8% in the plane and −0.8% along its normal", "values": {"valence_offset_eV": -3.48, "conduction_offset_eV": 0.25, "work_of_separation_J_per_m2": 0.6, "shortest_distance_across_A": 2.45, "interface_dipole_eV": -0.03, "alignment": "straddling (type I), with the lower conduction edge in Cd₂GeAs₄ and the higher valence edge in Cd₂GeAs₄"}, "standard_errors": {}, "definitions": {"valence_offset_eV": "The film's valence edge less the substrate's.", "conduction_offset_eV": "The film's conduction edge less the substrate's.", "work_of_separation_J_per_m2": "The energy to part the interface into two relaxed slabs, with the film still strained.", "shortest_distance_across_A": "The shortest distance between an atom of the substrate and one of the film.", "interface_dipole_eV": "How far joining raises the film's levels against the substrate's, from where a common vacuum level puts them."}, "search": ["the learned potential PET-MAD, with D3's dispersion, relaxed 32 placings, and has a work of separation of 0.60 J/m² for this one", "Cd₂GeAs₄ ends, before relaxing and in one cell of its face, in Cd₂GeAs₂, As₂ at 0.5 Å, GeAs₂ at 1.2 Å, Cd₂As₂ at 1.5 Å", "GdVO₄ ends, before relaxing and in one cell of its face, in O₂, Gd₂V₂O₄ at 1.3 Å, O₂ at 2.6 Å", "the potential has no spin, and was given Y in place of Gd"], "other_endings": [], "bonding": "shortest distance across 2.45 Å (O–Cd, the film's atom first); contacts within 1.17 times their covalent radii and 0.7 Å of both atoms' shortest: O–Cd 1.1 per nm² at 2.45 Å, Gd–As 2.1 per nm² at 3.06–3.15 Å, Gd–Ge 1.1 per nm² at 3.18 Å", "structure": {"cell_A": [[7.416, 0.0, 0.0], [0.0, 12.73, 0.0], [0.0, 0.0, 60.48]], "symbols": "As As Cd Cd Ge As As As As Ge Cd Cd As As As As Cd Cd Ge As As As As Ge Cd Cd As As As As Cd Cd Ge As As As As Ge Cd Cd As As As As Cd Cd Ge As As As As Ge Cd Cd As As As As Cd Cd Ge As As As As Ge Cd Cd As As As As Cd Cd Ge As As As As Ge Cd Cd As As As As Cd Cd Ge As As As As Ge Cd Cd As As O O Gd Gd V V O O O O O O O O Gd Gd V V O O O O O O O O Gd Gd V V O O O O O O O O Gd Gd V V O O O O O O O O Gd Gd V V O O O O O O O O Gd Gd V V O O O O O O O O Gd Gd V V O O O O O O O O Gd Gd V V O O O O O O O O Gd Gd V V O O O O O O O O Gd Gd V V O O O O O O O O Gd Gd V V O O O O O O O O Gd Gd V V O O O O O O", "substrate_atoms": 98, "positions_from_the_learned_potential_A": [[1.86, 5.37, 7.87], [1.85, 12.38, 7.59], [0.33, 1.64, 8.49], [3.38, 1.64, 8.49], [5.56, 5.44, 7.76], [3.79, 8.62, 8.2], [7.34, 8.62, 8.19], [3.71, 4.21, 8.95], [7.41, 4.22, 8.95], [1.86, 7.5, 9.16], [0.1, 11.1, 9.23], [3.6, 11.1, 9.23], [5.57, 0.37, 9.37], [5.56, 7.47, 9.38], [1.85, 0.99, 11.45], [1.86, 6.88, 11.55], [0.18, 4.73, 11.53], [3.53, 4.73, 11.54], [5.56, 1.03, 11.67], [3.79, 10.51, 11.9], [7.33, 10.51, 11.9], [3.61, 2.23, 12.56], [0.1, 2.23, 12.56], [1.85, 11.68, 12.81], [7.23, 8.02, 12.9], [3.9, 8.02, 12.9], [5.56, 5.85, 12.91], [5.56, 11.75, 13.06], [1.85, 5.38, 15.02], [1.85, 12.22, 15.18], [0.19, 1.66, 15.19], [3.52, 1.66, 15.19], [5.56, 5.31, 15.28], [3.81, 8.59, 15.53], [7.32, 8.59, 15.53], [3.61, 4.14, 16.18], [0.1, 4.14, 16.18], [1.85, 7.42, 16.43], [7.23, 11.07, 16.52], [3.9, 11.07, 16.52], [5.56, 0.51, 16.53], [5.56, 7.35, 16.68], [1.85, 0.98, 18.64], [1.85, 6.88, 18.79], [0.19, 4.71, 18.8], [3.52, 4.71, 18.8], [5.56, 1.05, 18.89], [3.81, 10.5, 19.14], [7.32, 10.5, 19.14], [3.61, 2.23, 19.79], [0.1, 2.23, 19.79], [1.85, 11.68, 20.04], [7.23, 8.02, 20.13], [3.9, 8.02, 20.13], [5.56, 5.85, 20.14], [5.56, 11.75, 20.3], [1.85, 5.38, 22.25], [1.85, 12.22, 22.41], [0.19, 1.66, 22.42], [3.52, 1.66, 22.42], [5.56, 5.31, 22.51], [3.81, 8.59, 22.76], [7.32, 8.59, 22.76], [3.61, 4.14, 23.41], [0.1, 4.14, 23.41], [1.85, 7.42, 23.66], [7.23, 11.07, 23.75], [3.9, 11.07, 23.75], [5.56, 0.51, 23.76], [5.56, 7.35, 23.91], [1.85, 0.98, 25.87], [1.85, 6.88, 26.02], [0.19, 4.71, 26.03], [3.52, 4.71, 26.03], [5.56, 1.05, 26.12], [3.81, 10.5, 26.37], [7.32, 10.5, 26.37], [3.62, 2.22, 27.03], [0.09, 2.22, 27.02], [1.85, 11.69, 27.28], [7.26, 8.03, 27.42], [3.85, 8.03, 27.41], [5.56, 5.9, 27.3], [5.56, 11.74, 27.51], [1.82, 5.2, 29.39], [1.88, 12.24, 29.61], [0.02, 1.53, 29.63], [3.74, 1.52, 29.67], [5.53, 5.15, 29.62], [3.67, 8.49, 30.0], [7.39, 8.5, 30.01], [3.59, 4.05, 30.58], [0.05, 4.06, 30.58], [1.81, 7.16, 31.01], [7.3, 10.95, 31.08], [4.11, 11.01, 30.71], [5.64, 0.41, 31.21], [5.53, 7.26, 30.95], [1.72, 0.31, 52.89], [5.44, 1.02, 52.89], [5.44, 9.33, 51.59], [1.73, 11.09, 51.59], [1.73, 7.86, 51.71], [5.44, 12.57, 51.71], [0.4, 8.98, 51.76], [6.77, 11.45, 51.76], [3.06, 8.98, 51.77], [4.11, 11.45, 51.77], [5.43, 0.96, 50.35], [1.74, 0.38, 50.35], [5.43, 9.9, 49.44], [1.73, 10.54, 49.44], [1.73, 12.59, 48.16], [5.44, 7.84, 48.16], [5.44, 11.04, 48.15], [1.72, 9.39, 48.15], [4.11, 12.11, 48.13], [3.06, 8.32, 48.13], [6.77, 12.12, 48.15], [0.4, 8.32, 48.15], [1.7, 10.52, 46.86], [5.47, 9.91, 46.86], [1.75, 0.36, 45.92], [5.42, 0.98, 45.92], [5.43, 9.4, 44.61], [1.73, 11.03, 44.61], [1.73, 7.85, 44.61], [5.44, 12.58, 44.61], [0.39, 8.91, 44.61], [6.78, 11.52, 44.61], [3.05, 8.95, 44.62], [4.12, 11.48, 44.62], [5.41, 0.98, 43.31], [1.76, 0.36, 43.31], [5.46, 9.91, 42.37], [1.71, 10.52, 42.37], [1.73, 12.59, 41.06], [5.44, 7.84, 41.06], [5.44, 11.03, 41.06], [1.73, 9.4, 41.06], [4.1, 12.1, 41.06], [3.07, 8.34, 41.06], [6.76, 12.13, 41.06], [0.41, 8.3, 41.07], [1.7, 10.52, 39.76], [5.47, 9.91, 39.76], [1.75, 0.36, 38.82], [5.42, 0.98, 38.81], [5.43, 9.4, 37.56], [1.73, 11.03, 37.55], [1.74, 7.86, 37.52], [5.43, 12.58, 37.52], [0.4, 8.93, 37.52], [6.77, 11.5, 37.52], [3.06, 8.94, 37.53], [4.1, 11.5, 37.52], [5.43, 0.99, 36.22], [1.74, 0.34, 36.25], [5.41, 9.87, 35.32], [1.74, 10.51, 35.29], [1.72, 12.58, 34.14], [5.44, 7.87, 34.06], [5.43, 11.05, 34.06], [1.71, 9.43, 33.95], [4.07, 12.09, 34.02], [3.06, 8.37, 33.88], [6.78, 12.11, 34.11], [0.39, 8.34, 33.95], [1.61, 10.64, 32.7], [5.5, 9.96, 32.74], [1.72, 6.68, 52.89], [5.44, 7.38, 52.89], [5.44, 2.97, 51.59], [1.73, 4.72, 51.59], [1.73, 1.49, 51.71], [5.44, 6.21, 51.71], [0.4, 2.61, 51.76], [6.77, 5.08, 51.76], [3.06, 2.62, 51.77], [4.11, 5.08, 51.77], [5.43, 7.32, 50.35], [1.74, 6.74, 50.35], [5.43, 3.53, 49.44], [1.73, 4.17, 49.44], [1.73, 6.22, 48.16], [5.44, 1.48, 48.16], [5.44, 4.67, 48.15], [1.72, 3.03, 48.15], [4.11, 5.74, 48.13], [3.06, 1.96, 48.13], [6.77, 5.75, 48.15], [0.4, 1.95, 48.15], [1.7, 4.16, 46.86], [5.47, 3.54, 46.86], [1.75, 6.73, 45.92], [5.42, 7.34, 45.92], [5.43, 3.04, 44.61], [1.73, 4.66, 44.61], [1.73, 1.48, 44.61], [5.44, 6.22, 44.61], [0.39, 2.55, 44.61], [6.78, 5.15, 44.61], [3.05, 2.59, 44.62], [4.12, 5.11, 44.62], [5.41, 7.34, 43.31], [1.76, 6.72, 43.31], [5.46, 3.55, 42.37], [1.71, 4.16, 42.37], [1.73, 6.22, 41.06], [5.44, 1.48, 41.06], [5.44, 4.67, 41.06], [1.73, 3.03, 41.06], [4.1, 5.73, 41.06], [3.07, 1.97, 41.06], [6.76, 5.77, 41.06], [0.41, 1.93, 41.07], [1.7, 4.16, 39.76], [5.47, 3.54, 39.76], [1.75, 6.73, 38.82], [5.42, 7.34, 38.81], [5.44, 3.04, 37.54], [1.73, 4.67, 37.55], [1.73, 1.5, 37.54], [5.44, 6.21, 37.53], [0.4, 2.56, 37.54], [6.77, 5.14, 37.53], [3.06, 2.58, 37.54], [4.11, 5.13, 37.53], [5.44, 7.34, 36.22], [1.75, 6.73, 36.21], [5.45, 3.56, 35.32], [1.74, 4.14, 35.35], [1.75, 6.15, 34.06], [5.44, 1.55, 34.04], [5.45, 4.7, 34.0], [1.75, 3.01, 34.02], [4.12, 5.82, 33.95], [3.07, 1.88, 33.94], [6.79, 5.8, 33.96], [0.42, 1.89, 33.94], [1.76, 4.14, 32.8], [5.46, 3.57, 32.78]], "relaxed_positions_A": [[1.86, 5.37, 7.87], [1.85, 12.38, 7.59], [0.33, 1.64, 8.49], [3.38, 1.64, 8.49], [5.56, 5.44, 7.76], [3.79, 8.62, 8.2], [7.34, 8.62, 8.19], [3.71, 4.21, 8.95], [7.41, 4.22, 8.95], [1.86, 7.5, 9.16], [0.1, 11.1, 9.23], [3.6, 11.1, 9.23], [5.57, 0.37, 9.37], [5.56, 7.47, 9.38], [1.85, 0.99, 11.45], [1.86, 6.88, 11.55], [0.18, 4.73, 11.53], [3.53, 4.73, 11.54], [5.56, 1.03, 11.67], [3.79, 10.51, 11.9], [7.33, 10.51, 11.9], [3.61, 2.23, 12.56], [0.1, 2.23, 12.56], [1.85, 11.68, 12.81], [7.23, 8.02, 12.9], [3.9, 8.02, 12.9], [5.56, 5.85, 12.91], [5.56, 11.75, 13.06], [1.85, 5.38, 15.02], [1.85, 12.22, 15.18], [0.19, 1.66, 15.19], [3.52, 1.66, 15.19], [5.56, 5.31, 15.28], [3.81, 8.59, 15.53], [7.32, 8.59, 15.53], [3.61, 4.14, 16.18], [0.1, 4.14, 16.18], [1.85, 7.42, 16.43], [7.23, 11.07, 16.52], [3.9, 11.07, 16.52], [5.56, 0.51, 16.53], [5.56, 7.35, 16.68], [1.85, 0.98, 18.64], [1.85, 6.88, 18.79], [0.19, 4.71, 18.8], [3.52, 4.71, 18.8], [5.56, 1.05, 18.89], [3.81, 10.5, 19.14], [7.32, 10.5, 19.14], [3.61, 2.23, 19.79], [0.1, 2.23, 19.79], [1.85, 11.68, 20.04], [7.23, 8.02, 20.13], [3.9, 8.02, 20.13], [5.56, 5.85, 20.14], [5.56, 11.75, 20.3], [1.85, 5.38, 22.25], [1.85, 12.22, 22.41], [0.19, 1.66, 22.42], [3.52, 1.66, 22.42], [5.56, 5.31, 22.51], [3.81, 8.59, 22.76], [7.32, 8.59, 22.76], [3.61, 4.14, 23.41], [0.1, 4.14, 23.41], [1.85, 7.42, 23.66], [7.23, 11.07, 23.75], [3.9, 11.07, 23.75], [5.56, 0.51, 23.76], [5.56, 7.35, 23.91], [1.85, 0.98, 25.87], [1.85, 6.88, 26.02], [0.19, 4.71, 26.03], [3.52, 4.71, 26.03], [5.56, 1.05, 26.12], [3.81, 10.5, 26.37], [7.32, 10.5, 26.37], [3.61, 2.23, 27.02], [0.1, 2.23, 27.02], [1.86, 11.68, 27.29], [7.23, 8.04, 27.38], [3.88, 8.04, 27.38], [5.56, 5.89, 27.29], [5.56, 11.73, 27.52], [1.83, 5.17, 29.34], [1.88, 12.22, 29.63], [-0.04, 1.44, 29.61], [3.78, 1.47, 29.64], [5.54, 5.19, 29.61], [3.68, 8.44, 30.0], [7.4, 8.46, 30.0], [3.58, 4.03, 30.49], [0.09, 4.01, 30.46], [1.82, 7.16, 31.05], [7.29, 10.9, 31.05], [4.07, 10.94, 30.78], [5.61, 0.34, 31.24], [5.54, 7.25, 31.0], [1.73, 0.32, 52.99], [5.44, 1.02, 52.99], [5.44, 9.34, 51.69], [1.73, 11.09, 51.69], [1.73, 7.86, 51.82], [5.44, 12.57, 51.81], [0.4, 8.98, 51.86], [6.77, 11.45, 51.86], [3.06, 8.98, 51.87], [4.11, 11.45, 51.87], [5.43, 0.96, 50.45], [1.74, 0.38, 50.45], [5.44, 9.9, 49.55], [1.74, 10.54, 49.55], [1.73, 12.59, 48.26], [5.44, 7.84, 48.26], [5.45, 11.04, 48.25], [1.73, 9.39, 48.25], [4.11, 12.11, 48.23], [3.06, 8.32, 48.23], [6.77, 12.12, 48.25], [0.4, 8.32, 48.25], [1.7, 10.53, 46.96], [5.47, 9.91, 46.96], [1.75, 0.36, 46.02], [5.42, 0.98, 46.02], [5.44, 9.4, 44.72], [1.73, 11.03, 44.72], [1.73, 7.85, 44.71], [5.44, 12.58, 44.72], [0.39, 8.91, 44.71], [6.78, 11.52, 44.71], [3.05, 8.95, 44.72], [4.12, 11.48, 44.72], [5.41, 0.98, 43.41], [1.76, 0.36, 43.41], [5.46, 9.91, 42.47], [1.71, 10.52, 42.47], [1.73, 12.59, 41.16], [5.44, 7.85, 41.16], [5.44, 11.03, 41.16], [1.73, 9.4, 41.16], [4.1, 12.1, 41.16], [3.07, 8.34, 41.16], [6.76, 12.14, 41.16], [0.41, 8.3, 41.17], [1.7, 10.53, 39.86], [5.47, 9.91, 39.86], [1.75, 0.36, 38.92], [5.42, 0.98, 38.92], [5.44, 9.4, 37.62], [1.73, 11.02, 37.61], [1.74, 7.86, 37.62], [5.43, 12.59, 37.61], [0.4, 8.92, 37.62], [6.77, 11.51, 37.61], [3.06, 8.94, 37.62], [4.11, 11.5, 37.62], [5.43, 0.98, 36.31], [1.74, 0.36, 36.33], [5.41, 9.88, 35.39], [1.74, 10.5, 35.35], [1.73, 12.6, 34.16], [5.44, 7.87, 34.08], [5.44, 11.05, 34.12], [1.71, 9.44, 33.99], [4.08, 12.11, 34.1], [3.06, 8.38, 33.94], [6.78, 12.12, 34.18], [0.39, 8.34, 34.0], [1.62, 10.63, 32.75], [5.49, 9.98, 32.8], [1.73, 6.68, 52.99], [5.44, 7.38, 52.99], [5.44, 2.97, 51.69], [1.73, 4.73, 51.69], [1.73, 1.49, 51.82], [5.44, 6.21, 51.81], [0.4, 2.61, 51.86], [6.77, 5.09, 51.86], [3.06, 2.62, 51.87], [4.11, 5.09, 51.87], [5.43, 7.32, 50.45], [1.74, 6.74, 50.45], [5.44, 3.53, 49.55], [1.74, 4.17, 49.55], [1.73, 6.23, 48.26], [5.44, 1.48, 48.26], [5.45, 4.68, 48.25], [1.73, 3.03, 48.25], [4.11, 5.74, 48.23], [3.06, 1.96, 48.23], [6.77, 5.75, 48.25], [0.4, 1.95, 48.25], [1.7, 4.16, 46.96], [5.47, 3.54, 46.96], [1.75, 6.73, 46.02], [5.42, 7.34, 46.02], [5.44, 3.04, 44.72], [1.73, 4.66, 44.72], [1.73, 1.49, 44.71], [5.44, 6.22, 44.72], [0.39, 2.55, 44.71], [6.78, 5.15, 44.71], [3.05, 2.59, 44.72], [4.12, 5.12, 44.72], [5.41, 7.34, 43.41], [1.76, 6.72, 43.41], [5.46, 3.55, 42.47], [1.71, 4.16, 42.47], [1.73, 6.22, 41.16], [5.44, 1.48, 41.16], [5.44, 4.67, 41.16], [1.73, 3.04, 41.16], [4.1, 5.73, 41.16], [3.07, 1.97, 41.16], [6.76, 5.77, 41.16], [0.41, 1.93, 41.17], [1.7, 4.16, 39.86], [5.47, 3.54, 39.86], [1.75, 6.73, 38.92], [5.42, 7.34, 38.92], [5.44, 3.04, 37.6], [1.73, 4.67, 37.61], [1.74, 1.49, 37.63], [5.44, 6.21, 37.62], [0.4, 2.56, 37.63], [6.78, 5.15, 37.63], [3.06, 2.57, 37.63], [4.11, 5.14, 37.62], [5.44, 7.33, 36.31], [1.75, 6.75, 36.3], [5.44, 3.57, 35.37], [1.75, 4.14, 35.39], [1.74, 6.18, 34.08], [5.45, 1.54, 34.06], [5.45, 4.69, 34.05], [1.74, 3.03, 34.06], [4.12, 5.81, 34.01], [3.07, 1.91, 33.98], [6.79, 5.8, 34.03], [0.42, 1.91, 33.99], [1.75, 4.17, 32.84], [5.46, 3.58, 32.8]], "largest_force_eV_per_A": 0.025}, "notes_on_the_results": {"warnings": ["Alone, the slab of Cd₂GeAs₄ has states deep in its gap, as a face that isn't fully reconstructed does. Its bare levels, the dipole and the work may therefore be far from a real surface's, and so may the line-up where the crystals hardly bond.", "In the slab of GdVO₄, the elements' potentials have shifted from the bulk's by amounts that differ by 0.30 eV, and their mean places its edges.", "The joined cell has next to no gap in r²SCAN, so the offsets depend on how the states there are filled.", "The comparison with measurements had no search of the whole zone, and took every spin–orbit shift from r²SCAN, so it doesn't test how the edges of Cd₂GeAs₄ are found here."]}, "run_times": ["structure search with the learned potential PET-MAD and D3 (242 atoms): 447 s on 16 vCPUs (Intel Xeon).", "r²SCAN+rVV10 potentials and edges of a bulk crystal in our DFT code (28 atoms): 20 s on 16 vCPUs (AMD EPYC).", "HSE06 band edges of a bulk crystal in our DFT code (28 atoms): 53 s on 60 vCPUs (AMD EPYC).", "r²SCAN+rVV10 potentials and edges of a bulk crystal in our DFT code (12 atoms): 6 s on 16 vCPUs (AMD EPYC).", "HSE06 band edges of a bulk crystal in our DFT code (12 atoms): 31 s on 16 vCPUs (AMD EPYC).", "r²SCAN+rVV10 relaxation of a slab in our DFT code, 3 runs (144 to 242 atoms): 699 to 16,032 s each on 16 vCPUs (AMD EPYC, Intel Xeon).", "r²SCAN+rVV10 single point of a slab in our DFT code (242 atoms): 3,307 s on 60 vCPUs (AMD EPYC).", "r²SCAN+rVV10 relaxation of a slab in our DFT code (98 atoms): 178 s on 16 vCPUs (AMD EPYC).", "r²SCAN+rVV10 single point of a slab in our DFT code (98 atoms): 126 s on 16 vCPUs (AMD EPYC).", "r²SCAN+rVV10 single point of a slab in our DFT code (144 atoms): 334 s on 16 vCPUs (AMD EPYC).", "HSE06 band edges of Cd₂GeAs₄, at listed points and over the zone, in our DFT code (28 atoms): 30 s on 16 vCPUs (AMD EPYC).", "HSE06 band edges of GdVO₄, at listed points and over the zone, in our DFT code (12 atoms): 28 s on 16 vCPUs (Intel Xeon)."]}